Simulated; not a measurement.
{"formula": "SrRh2(P2O7)2", "space_group": "P-1", "property": "effective masses", "method": {"name": "r²SCAN without spin–orbit coupling or phonons, as the bare bands' conductivity masses, averaged over each edge's carriers at 300 K", "program": "The DFT code and BoltzTraP2 26.3.1"}, "notes": ["A carrier's mass is the harmonic mean over directions.", "The distance to the next band is the least at one k-point, among the states within 0.1 eV of the edge.", "Coordinates of k are in the reciprocal axes of the conventional cell.", "The remaining notes are on the crystal's structure and ground state.", "In our tests on compounds of Rh, Ir, Pd, Pt or Au with oxygen or a halogen, the gap in r²SCAN was typically 30 to 50% narrower than HSE06's, which may itself be too wide."], "caution": "Some of these results are doubtful; see the notes after them.", "values": {"electron_mass_mₑ": 1.5, "electron_masses_by_direction_mₑ": {"at 3° from [1−1−1]": 0.68, "at 12° from [01−1]": 2.3, "at 25° from the normal to the bc plane": 14}, "electron_density_of_states_mass_mₑ": 2.4, "effective_density_of_conduction_states_at_300_K_per_cm3": 9.5e+19, "conduction_bottom_at": "Γ", "distance_to_the_next_conduction_band_eV": 0.36, "hole_mass_mₑ": 3.1, "hole_masses_by_direction_mₑ": {"at 9° from [11−1]": 1.7, "at 6° from a": 3.0, "at 14° from [111]": 35}, "hole_density_of_states_mass_mₑ": 5.2, "effective_density_of_valence_states_at_300_K_per_cm3": 3e+20, "valence_top_at": "zone-boundary point k = (0.5, 0, −0.5)", "distance_to_the_next_valence_band_eV": 0.08}, "structure": {"cell": {"a": 4.785, "b": 7.136, "c": 7.758, "alpha": 91.18, "beta": 91.66, "gamma": 107.78}, "sites": [["Sr", "1a", 0, 0, 0], ["Rh", "1b", 0, 0, 0.5], ["Rh", "1e", 0.5, 0.5, 0], ["P", "2i", 0.0507, 0.6309, 0.7617], ["P", "2i", 0.3784, 0.7593, 0.3073], ["O", "2i", 0.0892, 0.3522, 0.0646], ["O", "2i", 0.1043, 0.8272, 0.677], ["O", "2i", 0.1759, 0.8901, 0.2968], ["O", "2i", 0.1789, 0.5404, 0.3488], ["O", "2i", 0.3377, 0.5852, 0.7839], ["O", "2i", 0.3969, 0.1974, 0.5471], ["O", "2i", 0.4986, 0.758, 0.124]], "relaxed_in": "r²SCAN", "starting_structure": "a guess, made by putting other elements into another crystal's structure, and relaxing or resizing it with learned potentials"}, "ground_state": {"method": "r²SCAN", "program": "dft", "energy_above_hull_meV_per_atom": 0, "magnetic_order": "none"}, "notes_on_the_results": {"notes": ["The gap of these bands, 1.83 eV, is well under HSE06's with spin–orbit coupling, 3.46, but HSE06 can overstate the gaps of such compounds, so either may be the nearer."], "on_the_method": {"known_error": "We have no test on bands as narrow as its holes', whose masses depend strongly on the functional, and whose real carriers often hop as small polarons."}}, "run_times": {"this_property": ["r²SCAN single point with band energies, 5 runs (21 atoms, 48 k-points): from 11 s (bands at 106 k-points) to 22 s (bands at 320 k-points) on 16 vCPUs (AMD EPYC), summing to 88 s.", "BoltzTraP2, band interpolation and Boltzmann transport (21 atoms, 6 bands, 637 irreducible k-points): 9 s on 4 vCPUs (Intel Xeon).", "Together these used 24 vCPU-minutes."]}}